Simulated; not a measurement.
{"property": "local vibrational modes of a defect", "host": "β-Si₃N₄", "formula": "Si3N4", "defect": "Mg on a site of Si", "symbol": "Mg_Si", "charge": "-1", "space_group_of_the_host": "P6_3/m", "series": ["Local modes of an atom on a site of Si in β-Si₃N₄", "Local modes of Mg_Si in β-Si₃N₄, by charge", "Local modes of Mg_Si(-1) across hosts"], "method": "Every value is calculated by DFT, and not measured, in the plane-wave PAW program VASP 6.6.1, and is in the meta-GGA r²SCAN unless it's under another method's name. The cell has 84 sites, on the lattice of r²SCAN in our DFT code, with one mean-value k-point, a cutoff of 500 eV and the PAW files Mg, N_GW_new and Si. Its charge has a uniform background, and its forces no correction for that. Each run began with a rough one in PBEsol, from neutral atoms, whose mismatch in charge can set off a BRMIX warning there. The form and spin that it starts from were the lowest at this charge in HSE06, in a search of many sites, shapes and spins in our DFT code, on an earlier build, in which this charge is stable for some Fermi levels. That leaves out states whose carrier spreads into the host's bands. Such a search misses a lower form in about 4% of cases. r²SCAN relaxed that start, and moved the light atom (Mg#1) by ±0.02 Å along three axes. The other force constants began as the perfect supercell's in r²SCAN, with guessed springs for new bonds. Those that a local mode needs were then calculated, by further moves along it, until at least 95% of it lay along calculated moves. That analysis is by our own code. To compare methods, the screened hybrid HSE06 and the GGAs PBEsol and RPBE were each set to relax the defect in that cell, and to move it there along the highest of those modes, up to three (only the highest of a degenerate set), allowing for a small change in their shape. All keep that one lattice. Each method's own would change its values. There is no dispersion term, spin–orbit coupling, temperature or zero-point expansion of the lattice.", "lab_check": "For modes of heavier atoms, r²SCAN passed a check against 45 measured lines in semiconductors, with none in an oxide. It found no mode for one. Its harmonic values of the rest were 2.0% off on average and 9% at worst, and its changes between defects in one host were 8% off, with the right sign in 269 of the 270 that were over 3%. HSE06 was about 2% off, and PBEsol and RPBE 3 to 4% too low. Over both H and heavier atoms, 45 isotope shifts were 4.6% off. Most of the measured lines were read in abstracts, reviews and tables, and no mode in a gap of the host's bands was among them.", "known_error": "In 95 defects in oxides, nitrides and other crystals with wide gaps, a cell of about twice this size changed local modes by 0.5% on average and 2.6% at most, but for one that relaxed otherwise. A 2×2×2 k-mesh changed those of about 120 defects by 0.2% on average and 3% at most. Harder PAW files at 950 eV changed 115 defects' modes by 0.5% on average and 7% at most. Moving every atom changed three defects' by at most 0.2%. A mode near a band's edge can count as local in one cell and not in another, and one can be missed if it's weakly localised, above all in a gap, or if it lies mostly on a displaced neighbour. Under 1,000 cm⁻¹ HSE06's values, which come from its forces, are now and then rough. ", "definitions": "A local mode here lies outside the perfect crystal's phonon bands (over 1% above their top, or in a gap and 2.5% clear of them), and has at least 30% of its kinetic energy on the light atoms and their neighbours. The defect's other atoms may have modes of their own, which are given apart, and only where they were calculated and lie over 2% above the bands. The point group is that of the atoms within about 3 Å of the defect, to 0.05 Å. Modes that it makes degenerate are given as one, at their mean, since the cell's shape and its k-points can split them, and can lower the point group too. Wavenumbers are harmonic unless they're called anharmonic, and are for each element's commonest isotope. Whether a mode shows in infrared absorption or Raman scattering isn't calculated. A light atom's force constants and own wavenumbers are with every other atom held, along its three principal axes, and aren't lines of a spectrum. Its quartiles are those of the wavenumbers among which its kinetic energy along that axis is shared once all atoms move. Inside the host's bands these are rough, since they rest mostly on the perfect crystal's force constants, and are no sharp lines. A small v is a vacancy.", "structure_in_r²SCAN": {"shape": "One Mg lies on a 4-fold site of Si, with 4 N at 1.92 to 2.00 Å.", "point_group": "Cs", "atoms_Å": {"Mg#1": "0.000 0.000 0.000", "N#2": "0.041 0.995 -1.644", "N#3": "0.057 0.992 1.647", "N#4": "-1.496 -1.215 0.004", "N#5": "1.562 -1.247 0.000", "Si#6": "1.234 -2.941 0.004", "Si#7": "3.083 -0.436 0.001"}, "largest_force_left_eV/Å": 0.006}, "electrons_in_r²SCAN": {"net_spin_μB": 1, "moments_in_the_atoms'_spheres_μB": {"N#5": 0.49}, "least_gap_within_one_spin_at_the_k_point_eV": 0.56, "energies_of_other_net_spins_above_it_unrelaxed_eV": {"3 μB": 5.43}}, "top_of_the_host's_phonon_bands_in_r²SCAN": "1121 cm⁻¹, from the force constants of a perfect cell of 168 sites. Those lack the long-range field of the longest longitudinal optical waves, which may lie higher, or in a gap. Without that field a gap among the optical bands can also close, and a mode in it then isn't listed.", "local_modes": [{"r²SCAN_wavenumber_cm⁻¹": 1215, "degeneracy": 1, "lies": "8% above the host's phonon bands", "motion": "It's mostly a motion of other atoms, with under a tenth of its kinetic energy on Mg#1.", "shares_of_its_kinetic_energy": {"N#2": 0.4, "N#3": 0.34}, "moves_for_a_longest_of_1": {"N#2": "-0.05 0.89 0.46", "N#3": "-0.05 0.82 -0.42", "N#4": "-0.01 0.00 0.05"}, "by_method_cm⁻¹": {"r²SCAN": 1215, "HSE06": 1222, "PBEsol": 1191, "RPBE": 1202}, "methods'_range_as_%_of_their_mean": 2.6}, {"r²SCAN_wavenumber_cm⁻¹": 1195, "degeneracy": 1, "lies": "7% above the host's phonon bands", "motion": "It's mostly a motion of other atoms, with under a tenth of its kinetic energy on Mg#1.", "shares_of_its_kinetic_energy": {"N#3": 0.4, "N#2": 0.32, "N#4": 0.04}, "moves_for_a_longest_of_1": {"N#2": "0.04 -0.80 -0.40", "N#3": "-0.04 0.90 -0.44", "N#4": "0.00 0.00 -0.30"}, "by_method_cm⁻¹": {"r²SCAN": 1195, "HSE06": 1202, "PBEsol": 1173, "RPBE": 1183}, "methods'_range_as_%_of_their_mean": 2.4}, {"r²SCAN_wavenumber_cm⁻¹": 758, "degeneracy": 1, "lies": "in the gap between the host's phonon bands, from 735 to 854 cm⁻¹, but so near them that the longest longitudinal optical waves, which the cell lacks, may reach it", "motion": "It's mostly a motion of other atoms, with under a tenth of its kinetic energy on Mg#1.", "shares_of_its_kinetic_energy": {"N#5": 0.62, "Si#7": 0.1, "Si#6": 0.1, "Mg#1": 0.05}, "moves_for_a_longest_of_1": {"Mg#1": "-0.17 0.12 0.00", "N#4": "0.02 0.06 0.00", "N#5": "0.83 -0.56 0.00", "Si#6": "-0.11 0.27 -0.01", "Si#7": "-0.29 -0.04 0.00"}, "changes_of_bonds_with_those_moves": {"Mg#1–N#4": -0.12, "Mg#1–N#5": 1.21}, "isotopes_in_r²SCAN": [{"change": "²⁶Mg in place of ²⁴Mg at Mg#1", "wavenumber_cm⁻¹": 756, "shift_cm⁻¹": -1.3}, {"change": "¹⁵N in place of ¹⁴N at N#5", "no_value": "It then mixes with other modes, or no longer counts as local."}], "by_method_cm⁻¹": {"r²SCAN": 758, "HSE06": 753, "PBEsol": 763, "RPBE": 763}, "methods'_range_as_%_of_their_mean": 1.3}], "light_atoms_in_r²SCAN": [{"atom": "Mg#1", "neighbours_Å": {"N#2": 1.922, "N#3": 1.923, "N#4": 1.927, "N#5": 1.999}, "principal_axes": [{"axis": "0.01 -0.01 1.00", "force_constant_eV/Å²": 22.6, "own_wavenumber_cm⁻¹": 507, "quartiles_cm⁻¹": [270, 430, 630]}, {"axis": "0.44 0.90 0.01", "force_constant_eV/Å²": 18.9, "own_wavenumber_cm⁻¹": 463, "quartiles_cm⁻¹": [260, 360, 570]}, {"axis": "0.90 -0.44 -0.01", "force_constant_eV/Å²": 13.0, "own_wavenumber_cm⁻¹": 384, "quartiles_cm⁻¹": [220, 310, 430]}]}], "bonds_by_method_Å": {"mean from Mg#1 to N#2, N#3 and N#4": {"r²SCAN": 1.924, "HSE06": 1.926, "PBEsol": 1.928, "RPBE": 1.925}}, "host_crystal": {"primitive_cell_Å": ["0.0000 0.0000 -2.9061", "3.8027 -6.5865 0.0000", "-7.6055 0.0000 0.0000"], "supercell_matrices": {"84 sites": [[2, 1, 0], [2, -1, -1], [-2, 0, -1]]}}, "run_times": ["r²SCAN relaxation, force constants and local modes, in VASP, in the small cell (84 atoms): 6,867 s on 16 vCPUs (AMD EPYC).", "HSE06 relaxation and displacements, in VASP, in the small cell (84 atoms): 1,988 s on 32 vCPUs (AMD EPYC).", "PBEsol relaxation and displacements, in VASP, in the small cell (84 atoms): 563 s on 16 vCPUs (AMD EPYC).", "RPBE relaxation and displacements, in VASP, in the small cell (84 atoms): 464 s on 16 vCPUs (AMD EPYC).", "r²SCAN single point at another spin, in VASP, in the small cell (84 atoms): 107 s on 16 vCPUs (AMD EPYC)."]}